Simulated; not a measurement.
{"reaction": "YCl3 + CH3OH → Y(CH3O)Cl2 + HCl", "what": "Protolysis in the gas: the CH3O of CH3OH takes the place of Cl on Y, and that leaves with its H.", "about": "One reaction of two uncharged molecules in the gas. The first is a precursor for atomic layer or chemical vapour deposition, a fragment of one or the product of its earlier exchanges, and the other a co-reactant, etchant, by-product or radical that it may meet. Such reactions run where doses overlap, and are only analogues of those on a surface. The reaction was listed by rule, so the same pair may react faster in another way, and its molecules may never have been made. Each is taken as a monomer, though some, such as BH3 and many of Al's, dimerise. Formulas show which atoms are joined, and no multiple bonds.", "method": {"program": "PySCF 2.15.1, in Gaussian basis sets with density fitting. Elements beyond Kr have scalar-relativistic core potentials, and lighter ones no relativity.", "search": "The learned potential OrbMol-v2 searched each molecule's shapes, conformers and spins. It sought the path from random guesses with the bonds half made, and by drawing the free molecules together, and followed each saddle down on both sides. Isomers of one complex are taken to interconvert freely.", "structures": "The lowest few forms of each molecule and the lowest path's saddles were relaxed in ωB97X-D3(BJ), in def2-TZVP with def2-SVP on C and H. So were that path's intermediates, and the reactants' complex and the deepest one where the potential binds them by over 34 kJ/mol, in one whole spin. That functional also gave the harmonic vibrations (by finite differences), the dipoles, the Mayer bond orders and the Hirshfeld charges, whose free atoms are spherical, spin-restricted Hartree–Fock ones.", "energies": "Single points on those structures in def2-TZVPD, with no counterpoise correction. ωB97M-V is the main method, and each molecule has the spin that is lowest in it. Open shells are unrestricted, and so is a singlet saddle, pair's complex or molecule with a partly filled d shell, where ωB97X-D3(BJ) finds that lower. Those states were tested for stability only in that functional, from which the others start. The d⁰ molecules of Cr, Ru and Os were tested too, unless a doubt says otherwise, but are taken as open shells only where all four functionals prefer that by 8 kJ/mol or more, since exact exchange favours it. Other singlet molecules are restricted and untested. r²SCAN has no exact exchange, and usually puts barriers too low. Spin–orbit coupling is left out, but for the levels of free O, OH and halogen atoms, which are from separate first-order PBE0 runs in our DFT code.", "CCSD(T)": "On restricted Hartree–Fock orbitals with a frozen core, in def2-TZVPP, plus MP2's change on going to def2-QZVPP. It isn't extrapolated to a complete basis. Transition metals' outer s and p shells, and the d shells of Ga to Br and In to I, are correlated in these valence bases with no counterpoise correction, which overbinds their saddles and complexes (by up to 26 kJ/mol, or 39%, in a few tests in MP2).", "thermal_terms": "Ideal gases at 1 bar, of rigid rotors with unscaled harmonic vibrations, each in one conformer. The entropy of modes under about 100 cm⁻¹ is damped by Grimme's formula. All the methods share these terms.", "rates": "Transition-state theory from the free reactants over each saddle, with Eckart's tunnelling. That is in series with their meeting, as hard spheres 5 Å across, and with the products' parting, by detailed balance with such a meeting (or for a single product, with its falling apart at kT/h). They're forward rates, in the limit of high pressure, with any complex in a steady state. An error of 10 kJ/mol changes one eightfold at 300 °C. The shared entropies' error can be tenfold too, and isn't in the spread."}, "known_errors": ["Against measurements on small molecules, ωB97M-V missed three of our five marks. Its reaction enthalpies are off by 7 kJ/mol on average (8%) in 27 cases with no transition metal, which passed, and by 20 (24%) in 14 with one, which missed. Its 16 rates of abstraction are off threefold on average, which passed. Its 12 other rates are off twentyfold, and their changes between like cases by 106%, which missed. The worst are its only two of transition metals: Ti(NMe2)4 with NH3 is ten million times too slow, for no known reason, and Fe(CO)4 with H2, which changes spin, 20,000 times too fast. Its 20 activation energies are off by 7 kJ/mol (42%), which missed. In that order CCSD(T), which lacks that Ti case, is off by 6%, 16%, elevenfold, eightfold and 21%. Four more cases have no calculated rate. Nearly all the rates are of silanes and germanes, and none is of Mo, W, Ru, Rh or Ir, nor of an exchange between centres, a silylation, an addition to an oxo or a transfer of O.", "In 47 random cases with a rate, most of them small, a separate search from other random starts gave one over ten times higher in 1 (2%), by 300,000 times, and over ten times lower in 2.", "DFT refines only the potential's lowest saddle for a stage, unless that fails. "], "molecules": {"YCl3": {"spin": "singlet", "reacting_bonds": ["Y–Cl 2.43 Å, order 1.02"], "charges_e": ["Y +0.87"], "dipole_D": 0.06, "symmetry_number": 6}, "CH3OH": {"spin": "singlet", "reacting_bonds": ["H–O 0.96 Å, order 0.98"], "dipole_D": 1.78, "symmetry_number": 1}, "Y(CH3O)Cl2": {"spin": "singlet", "reacting_bonds": ["Y–O 1.98 Å, order 0.95"], "charges_e": ["Y +0.91"], "dipole_D": 3.34, "symmetry_number": 2}, "HCl": {"spin": "singlet", "reacting_bonds": ["H–Cl 1.28 Å, order 0.99"], "dipole_D": 1.26, "symmetry_number": 1}}, "reaction_enthalpy_at_298_K_kJ_mol": {"ωB97M-V": 28.7, "PW6B95-D3(BJ)": 30.0, "PBE0-D3(BJ)": 32.5, "r²SCAN-D4": 29.6, "CCSD(T)": 25.6, "range": "6.9 kJ/mol, 24% of their mean size", "signs": "agree"}, "of_which_zero_point_kJ_mol": -11.4, "reaction_entropy_at_298_K_J_mol_K": -0.2, "ωB97M-V_reaction_free_energy_at_1_bar_kJ_mol": {"100 °C": 29.2, "200 °C": 29.7, "300 °C": 30.1, "400 °C": 30.4}, "paths": [{"whole_spin": "singlet", "tries": 64, "path": "The lowest found. A lower one may exist.", "stages": [{"no_barrier": "On the potential the free products can fall together into the reactants' complex with no barrier. ωB97X-D3(BJ) single points at 23 places on that approach, from +1 to -193 kJ/mol over those molecules in their lowest spins, show none over 4 kJ/mol, though one between two of them wouldn't show, and that functional and basis tend to bind more than ωB97M-V does."}], "lowest_complexes_found": [{"what": "the reactants' complex", "enthalpy_over_the_free_reactants_at_298_K_kJ_mol": {"ωB97M-V": -130.3, "PW6B95-D3(BJ)": -124.4, "PBE0-D3(BJ)": -125.9, "r²SCAN-D4": -128.2, "range": "5.9 kJ/mol, 5% of their mean size", "signs": "agree"}, "entropy_at_298_K_J_mol_K": -125.9, "parting": ["Y–Cl 2.46 Å, order 0.95", "H–O 0.97 Å, order 0.94"], "forming": ["Y–O 2.30 Å, order 0.31", "H–Cl 3.23 Å, order 0.00"], "charge_on_the_first_reactants_atoms_e": -0.3}]}], "rates": {"no_saddle": "The methods enter only by the reaction's free energy, so their agreement says nothing of the rate's error.", "°C": [100, 200, 300, 400], "log10_rate_constant_cm3_per_molecule_and_s": {"ωB97M-V": [-13.5, -12.6, -12.0, -11.6], "PW6B95-D3(BJ)": [-13.7, -12.8, -12.2, -11.7], "PBE0-D3(BJ)": [-14.0, -13.0, -12.4, -11.9], "r²SCAN-D4": [-13.6, -12.7, -12.1, -11.7], "CCSD(T)": [-13.0, -12.3, -11.8, -11.4], "range": [1.0, 0.7, 0.6, 0.5]}, "ωB97M-V_log10_chance_per_collision": [-4.1, -3.3, -2.8, -2.4], "ωB97M-V_limited_at_300_°C_by": "the products' parting, so this is only a ceiling, and the need to line up can make the real rate far lower"}, "doubts": ["Some of these results are doubtful; see the notes after them."], "notes_on_the_results": {"doubts": ["At 100 °C and 1 bar a complex's free energy in ωB97M-V is 82 kJ/mol under both the free reactants' and the products'. So once collisions have cooled it the pair can be held there, and the products may come far more slowly than this rate, which counts only free reactants."]}, "run_times": ["search over shapes, conformers and spins, with the learned potential OrbMol-v2, 4 runs (2 to 8 atoms): 10 to 22 s each on 4 vCPUs (AMD EPYC).", "ωB97X-D3(BJ) relaxations and vibrations, and single points in four functionals, in PySCF, 2 runs (4 to 8 atoms): 78 to 146 s each on 8 vCPUs (AMD EPYC).", "ωB97X-D3(BJ) relaxations and vibrations, and single points in four functionals, in PySCF, 2 runs (2 to 6 atoms): 8 to 31 s each on 4 vCPUs (AMD EPYC).", "search for a reaction's path, with the learned potential OrbMol-v2 (10 atoms): 156 s on 16 vCPUs (Intel Xeon).", "ωB97X-D3(BJ) single points along a path, in PySCF (10 atoms): 168 s on 8 vCPUs (AMD EPYC).", "ωB97X-D3(BJ) relaxation of a complex, its vibrations, and single points in four functionals, in PySCF (10 atoms): 389 s on 8 vCPUs (AMD EPYC).", "CCSD(T) in a triple-zeta basis, and MP2 in that and a quadruple-zeta one, in PySCF, 2 runs (4 to 8 atoms): 117 to 588 s each on 8 vCPUs (AMD EPYC).", "CCSD(T) in a triple-zeta basis, and MP2 in that and a quadruple-zeta one, in PySCF, 2 runs (2 to 6 atoms): 4 to 21 s each on 4 vCPUs (AMD EPYC)."]}